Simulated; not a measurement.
{"formula": "La3CO2", "space_group": "Fddd", "property": "Bader charges", "method": {"name": "r²SCAN, with Bader's analysis of the density", "program": "our DFT code", "known_error": "In our tests on over 100 crystals, our DFT code's and VASP's mean charges of an element differed by 0.01 e in the median, and by about 0.3 e at most, in perchlorates, where our DFT code's match a calculation with all the electrons."}, "notes": ["A Bader charge is not an oxidation state: in a salt it's usually smaller, and in an alloy it also counts how the atoms share the space.", "Our own script averages the atoms' charges, and gives any maximum of the density on a bond between two like atoms of a non-metal or metalloid to those atoms.", "Electrons between the atoms, as in an electride, count as an atom's unless the density has a maximum there."], "values": {"mean_charges_e": {"La": 1.66, "C": -2.05, "O": -1.46}, "mean_basin_volumes_Å3": {"La": 20.9, "C": 18.8, "O": 14.6}}, "structure": {"origin_choice": 2, "cell": {"a": 7.443, "b": 10.568, "c": 22.495}, "sites": [["La", "16e", 0.3722, 0.125, 0.125], ["La", "32h", 0.1239, 0.3745, 0.2087], ["C", "16g", 0.125, 0.125, 0.0424], ["O", "16g", 0.125, 0.125, 0.3722], ["O", "16g", 0.125, 0.125, 0.5376]], "relaxed_in": "r²SCAN", "starting_structure": "a guess, made by putting other elements into another crystal's structure, and relaxing or resizing it with learned potentials"}, "ground_state": {"method": "r²SCAN", "program": "our DFT code", "energy_above_hull_meV_per_atom": 0, "magnetic_order": "none"}, "run_times": {"this_property": ["Our DFT code, r²SCAN single point with Bader charges (24 atoms, 240 k-points): 25 s on 16 vCPUs (AMD EPYC)."]}}